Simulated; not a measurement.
{"series": "Adsorption of N2H4 on monoclinic HfO₂(001)", "what_changes": "how the surface is ended", "about": "These values are gathered from the members' own records, and the series may have further members that aren't given here. A pair of members is compared in the methods that have both. The methods disagree on it if two put it in opposite orders, each by more than any stated margin, and it's otherwise too close to tell if one is within that margin. Signs are counted likewise. A percentage is null where the mean size is within the margin. Agreement between methods doesn't show that they're right.", "quantities": [{"quantity": "adsorption energy, in eV", "methods_and_checks": ["Plane-wave PAW DFT, with one adsorbate in a periodic slab's cell. A learned potential proposed the poses, r²SCAN+rVV10 relaxed the best, and the other functionals took its lowest structure, which they relaxed again on metals and left as it was elsewhere, so another form may be lower in them. Each value is for the lowest structure found in which the adsorbate stays whole, counted from the clean slab and the free adsorbate, and is negative for binding. A member that reacted in every start, or in effect in its lowest structure, is missing. Reactions weren't searched for and no barrier was calculated, so a member with no remark on a lower product may be only metastable too. Members can also differ in their cell, as each one's coverage shows, and unlike surfaces in their slab's thickness and in how fully they're ended."], "members": [{"member": "bare monoclinic HfO₂(001)", "note": "0.9 per nm²; N bonded to the surface's Hf at 2.34 Å, hydrogen-bonded; counted from a metastable form of the clean slab", "r²SCAN+rVV10": -2.13, "rev-vdW-DF2": -1.87, "RPBE-D3": -1.66, "HSE06-D3": -2.01, "ωB97M-V": -2.11}, {"member": "fluorinated monoclinic HfO₂(001), with 7.6 bridging F per nm²", "note": "0.9 per nm²; N bonded to the surface's Hf at 2.41 Å, hydrogen-bonded; counted from a metastable form of the clean slab; its class is unchecked against measurements", "r²SCAN+rVV10": -2.18, "rev-vdW-DF2": -1.93, "RPBE-D3": -1.77, "HSE06-D3": -2.03, "ωB97M-V": -2.16}, {"member": "aminated monoclinic HfO₂(001), with 3.8 bridging NH₂ and 3.8 bridging OH per nm²", "note": "0.9 per nm²; N bonded to the surface's Hf at 2.44 Å, hydrogen-bonded; counted from a metastable form of the clean slab; its class is unchecked against measurements", "r²SCAN+rVV10": -1.2, "rev-vdW-DF2": -1.02, "RPBE-D3": -0.96, "HSE06-D3": -1.14, "ωB97M-V": -1.19}, {"member": "hydroxylated monoclinic HfO₂(001), with 7.6 bridging OH per nm²", "note": "0.9 per nm²; N bonded to the surface's Hf at 2.46 Å, hydrogen-bonded; its class is unchecked against measurements", "r²SCAN+rVV10": -1.49, "rev-vdW-DF2": -1.28, "RPBE-D3": -1.12, "HSE06-D3": -1.36, "ωB97M-V": -1.44}], "agreement": {"margin": 0.05, "all methods": {"on_each_member's_sign": {"agree": 4, "disagree": 0}, "on_each_pair's_order": {"agree": 5, "disagree": 0, "too_close_to_tell": 1}}, "rev-vdW-DF2 against r²SCAN+rVV10": {"on_each_member's_sign": {"agree": 4, "disagree": 0}, "on_each_pair's_order": {"agree": 5, "disagree": 0, "too_close_to_tell": 1}, "mean_difference": 0.225, "mean_absolute_difference_as_percent_of_the_mean_size": 12.9, "mean_absolute_difference_in_changes_between_members_as_percent_of_their_mean_size": 7.8}, "RPBE-D3 against r²SCAN+rVV10": {"on_each_member's_sign": {"agree": 4, "disagree": 0}, "on_each_pair's_order": {"agree": 5, "disagree": 0, "too_close_to_tell": 1}, "mean_difference": 0.372, "mean_absolute_difference_as_percent_of_the_mean_size": 21.3, "mean_absolute_difference_in_changes_between_members_as_percent_of_their_mean_size": 20.4}, "HSE06-D3 against r²SCAN+rVV10": {"on_each_member's_sign": {"agree": 4, "disagree": 0}, "on_each_pair's_order": {"agree": 5, "disagree": 0, "too_close_to_tell": 1}, "mean_difference": 0.115, "mean_absolute_difference_as_percent_of_the_mean_size": 6.6, "mean_absolute_difference_in_changes_between_members_as_percent_of_their_mean_size": 7.8}, "ωB97M-V against r²SCAN+rVV10": {"on_each_member's_sign": {"agree": 4, "disagree": 0}, "on_each_pair's_order": {"agree": 5, "disagree": 0, "too_close_to_tell": 1}, "mean_difference": 0.025, "mean_absolute_difference_as_percent_of_the_mean_size": 1.4, "mean_absolute_difference_in_changes_between_members_as_percent_of_their_mean_size": 3.4}}}]}